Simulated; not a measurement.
{"property": "binding of a point defect to a dislocation", "host": "W", "host_structure": "bcc", "dislocation": "1/2⟨111⟩ screw dislocation", "burgers_vector": "1/2⟨111⟩, 2.73 Å long", "line": "⟨111⟩", "defect": "Rh in place of W", "series": ["Substitutes for W, and its vacancy, at the 1/2⟨111⟩ screw dislocation in W, by defect", "Rh in place of W at the dislocations of W, by dislocation", "Substitutional Rh at the 1/2⟨111⟩ screw dislocation in bcc elements, by host"], "definition": "The defect's energy in the perfect crystal less that at its best place found at the core, each over the same cell without it, so that a positive value means attraction. The defect is defined by the atoms added and removed, and may take any shape.", "cell": "A periodic cell of 693 atoms, 8.2 Å long along the line, has two straight dislocations of opposite sign. Each lies 24 Å from the nearest other, and the cell was strained to cancel its mean normal stresses across the line, which leaves shear stresses of up to 0.2 GPa. One dislocation takes the defect.", "method": "Plane-wave PAW DFT in our DFT code, at 0 K, with no vibrations or spin–orbit coupling. Every run has a cutoff of 330 eV (the middle of its fade, and below the program's default for many elements), with our DFT code's larger frozen core for W, and Gaussian smearing of 0.25 eV. PBEsol relaxed the structures, at its own lattice. The values in r²SCAN and RPBE are single points on those, scaled to each one's own volume. Each supercell's energy follows our DFT code's search for lower electronic states, magnetic ones included. The reference is a perfect supercell of 216 atoms with the same length along the line. Forces are under 0.02 eV/Å, with the atoms over 11 Å across the line from the defect held, on a 1×1×2 k-mesh that is shifted by a quarter step. Half-shifted meshes of 2×2×8 and 3×3×8 in the two cells, run from the same moments with no new search, change PBEsol's binding by -0.09 eV, which is added to each method's value. They also decide between places within 0.08 eV.", "search": "At the core the learned potential PET-MAD made 22 relaxations, from unlike sites and from random leaps. DFT relaxed 5 structures: the lowest of those and some sites picked for their strain or bonding. The perfect crystal was searched likewise, with 1 in DFT.", "known_errors": "This kind of calculation narrowly missed its check against measurements. r²SCAN gave 9 of 13 bindings within a factor of 1.5 (median error 18%), while H in Al, N in Fe, O in Ta and Ag in Al were 36 to 70% too weak. Differences between like cases had 13 of 16 signs right, but a median error of 53%, where 50% was allowed. That covers only the hosts Al, Fe, Ni, Cu, Ag, Ta and W. In a test with embedded-atom potentials, this cell bound a vacancy 0% more strongly in W and 6% more strongly in Fe than a cell over twice as wide. In 5 DFT repeats, a line at least half as long again changed the binding by 0.015 eV (3%) on average. In 11 random cases, a search twice as wide and from another seed changed none by over 0.03 eV (3%). On nine bindings in Al, Cu, Mo and W, eight of them in smaller cells, r²SCAN in VASP differed by 0.012 eV (2%) on average, and by at most 0.035 eV (9%). On 27 in Al, Nb and Ta it differed by 0.029 eV (4%) on average, and most for Fe, whose moments differed too: by 0.12 eV (14%) in Ta, and by 0.23 eV in Nb, where our DFT code found no binding. In 58 tests of r²SCAN, PBEsol and RPBE on small cells, these settings gave forces within 0.5% of those at 600 eV with the default cores.", "binding_energy_eV": {"PBEsol": 1.13, "r²SCAN": 1.12, "RPBE": 1.06}, "agreement": "All find attraction. They span 0.07 eV, or 6% of their mean size.", "by_place": {"about": "PBEsol's binding at each unlike place that it relaxed, on the relaxations' mesh, plus the finer meshes' change of the best place's binding. So the other rows can be 0.1 eV off.", "columns": ["x from the core's middle (Å)", "y", "the clean site's volume (% over the crystal's)", "nearest atoms", "binding (eV)"], "rows": [[0.0, 1.5, 3.4, "12 W at 2.66–3.32 Å", 1.13], [2.7, 1.5, 1.4, "12 W at 2.63–3.24 Å", 0.95], [-12.9, -12.0, 0.1, "14 W at 2.75–3.13 Å", -0.02, "between the dislocations"], [-14.2, -9.7, 0.1, "14 W at 2.75–3.15 Å", -0.02]]}, "structures_in_PBEsol": {"about": "Of the main states. Atoms are given in Å from the guest, with z along the line, and at the core y normal to {110}. The crystal's nearest neighbours are 2.73 Å apart. A Löwdin charge depends on its basis, and suits only a comparison of the two places.", "clean_core": {"atoms_unlike_the_crystal's_by_common_neighbour_analysis_in_2.73_ang_of_line": {"other": 3}}, "at_the_core": {"ang_from_the_core's_middle": 1.5, "clean_site's_Voronoi_volume_percent_over_the_crystal's": 3.4, "nearest_atoms": "12 W at 2.66–3.32 Å", "ang_off_its_site": 0.09, "host_atoms_that_moved_over_0.3_bonds": 0, "Lowdin_charge_e": 0.19, "moment_added_to_the_cell_muB": 0.0, "atoms": ["Rh 0.00 0.00 0.00", "W -2.63 -0.08 -0.42", "W 2.65 -0.08 0.30", "W -1.32 2.13 1.08", "W 0.04 -0.08 -2.74", "W -0.03 -0.07 2.74", "W 1.31 -2.29 0.84", "W 1.34 2.12 -1.17", "W -1.28 -2.29 -0.94", "W 1.30 2.12 1.58", "W -1.28 2.13 -1.66", "W -1.30 -2.34 1.81", "W 1.34 -2.35 -1.91", "W -2.66 -0.09 2.31", "W 2.69 -0.09 -2.43", "W 2.64 -0.09 3.05"]}, "in_the_perfect_crystal": {"nearest_atoms": "14 W at 2.75–3.13 Å", "ang_off_its_site": 0.01, "host_atoms_that_moved_over_0.3_bonds": 0, "Lowdin_charge_e": 0.24, "moment_added_to_the_cell_muB": 0.0, "atoms": ["Rh 0.00 0.00 0.00", "W 0.00 0.01 -2.75", "W 0.00 0.00 2.75", "W -1.30 -2.24 0.92", "W 1.30 -2.25 -0.92", "W -2.60 0.00 -0.91", "W 2.60 0.01 0.92", "W 1.30 2.25 -0.92", "W -1.30 2.26 0.92", "W -1.27 -2.20 -1.80", "W 1.27 -2.20 1.80", "W 2.55 0.00 -1.80", "W -1.27 2.21 -1.80", "W -2.55 0.01 1.80", "W 1.27 2.21 1.80"]}}, "run_times": ["PBEsol relaxation of the host alone in the dipole's cell, with a search for lower electronic states, in our DFT code (693 atoms): 180 s on one H200.", "a search of a defect's sites and shapes, with the learned potential PET-MAD, 2 runs (216 to 693 atoms): 66 to 88 s each on 16 vCPUs (AMD EPYC).", "PBEsol relaxation of the defect in the dipole's cell, with a search for lower electronic states, in our DFT code, 5 runs (693 atoms): 173 to 206 s each on one H200.", "PBEsol single point of the host alone in the dipole's cell, on a finer mesh, in our DFT code (693 atoms): 131 s on one H100.", "PBEsol single point of the defect in the dipole's cell, on a finer mesh, in our DFT code (693 atoms): 110 s on one H200.", "r²SCAN single point of the defect in the dipole's cell, with a search for lower electronic states, in our DFT code (693 atoms): 266 s on one H200.", "r²SCAN single point of the host alone in the dipole's cell, with a search for lower electronic states, in our DFT code (693 atoms): 254 s on one H200.", "RPBE single point of the defect in the dipole's cell, with a search for lower electronic states, in our DFT code (693 atoms): 153 s on one H200.", "RPBE single point of the host alone in the dipole's cell, with a search for lower electronic states, in our DFT code (693 atoms): 140 s on one H200.", "PBEsol relaxation of the host alone in the perfect supercell, with a search for lower electronic states, in our DFT code (216 atoms): 1,036 s on 8 vCPUs (AMD EPYC).", "PBEsol relaxation of the defect in the perfect supercell, with a search for lower electronic states, in our DFT code (216 atoms): 1,434 s on 8 vCPUs (AMD EPYC).", "PBEsol single point of the host alone in the perfect supercell, on a finer mesh, in our DFT code (216 atoms): 25 s on one H200.", "PBEsol single point of the defect in the perfect supercell, on a finer mesh, in our DFT code (216 atoms): 30 s on one H200.", "r²SCAN single point of the defect in the perfect supercell, with a search for lower electronic states, in our DFT code (216 atoms): 3,343 s on 8 vCPUs (AMD EPYC).", "r²SCAN single point of the host alone in the perfect supercell, with a search for lower electronic states, in our DFT code (216 atoms): 1,299 s on 8 vCPUs (AMD EPYC).", "RPBE single point of the defect in the perfect supercell, with a search for lower electronic states, in our DFT code (216 atoms): 1,494 s on 8 vCPUs (AMD EPYC).", "RPBE single point of the host alone in the perfect supercell, with a search for lower electronic states, in our DFT code (216 atoms): 767 s on 8 vCPUs (AMD EPYC)."]}